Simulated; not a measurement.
{"material": "Pm-3n Mo₃Ga(100) on C2/c Bi₂Se₃O₁₀(100)", "family": "metals on semiconductors and insulators", "design": {"substrate": "Bi2Se3O10", "film": "Mo3Ga", "fit": 1}, "method": "One abrupt interface between two stoichiometric slabs in vacuum, at 0 K, with the film strained to the substrate. Indices are on the axes of each space group's standard setting. Each crystal was relaxed beforehand in r²SCAN+rVV10 in VASP. The learned potential PET-MAD ranked its faces and endings, and with D3 chose the arrangement, and but for magnetic metals and some other magnets set the film's thinning and inner displacements and each slab's far face, which DFT holds as they are. r²SCAN+rVV10 in our DFT code (PAW, 480 eV, dipole correction) relaxed up to 6 Å on each side of the interface, and the same atoms of each slab alone, for up to three pairs of endings. The values are those of the pair with the highest work of separation less the cost of its two cuts, which is the potential's less what the bare slabs gain in DFT. Band edges are those of the unstrained bulk crystals in HSE06, plus any spin–orbit shift, lined up by the atoms' potentials in each slab's middle, and followed to the interface along any field there. The spin–orbit shifts of Bi₂Se₃O₁₀ are HSE06's own, on that build. They're how far the whole zone's edges move, against the mean potential, when the coupling is turned on.", "check_against_measurements": {"summary": "The barriers were compared with published measurements on 249 pairs, whatever face was measured and with a pair's two barriers related by its measured gap, and were 0.45 eV off for electrons and 0.53 for holes (root mean square), with the largest misses on wide gaps. Their differences between two substrates under one metal beat predicting none, though for electrons only narrowly without the gaps of over 5 eV, but those between two metals on one substrate didn't: they were 0.44 eV off against 0.38, though 70% of those measured at 0.2 eV or more had the right sign. The works were compared with those of 62 pairs, mostly from liquid drops on ceramics or glass and then raised by 28% (the median by which the solid metals' calculated surface energies exceed their liquids' measured surface tensions), and were 0.76 J/m² too high on average, most of all on nitrides, SiC and diamond, and their differences were worse than predicting none (1.04 against 0.54 J/m²). The dipole is unchecked. Where two metals' barriers were calculated to differ by 0.65 eV or more, the measured difference was typically a third of that, so a ranking of metals is the calculation's, and may not hold in real contacts. The 25 electron barriers that were calculated at 0.6 eV or less, with 1.5 eV or more for holes, were 0.5 eV too low on average. About a fifth of the library was added after this comparison: most of its magnets, ordered alloys and semimetals, every crystal of over 24 atoms, and those with Pr, Nd or a noble gas. Eleven electron barriers with those metals, seven of them Cr's, were then 0.77 eV off, or 0.43 without Cr on BN, which was 2.2 eV too low. Three more were stopped unfinished.", "properties": {"electron barrier": {"bar": "missed, with an error in a change of substrate of 0.63 eV, against a bar of 0.40 and 1.31 for predicting no change", "least_change_taken_as_resolved": "0.65 eV"}, "hole barrier": {"bar": "missed, with an error in a change of substrate of 0.80 eV, against a bar of 0.40 and 1.71 for predicting no change", "least_change_taken_as_resolved": "0.8 eV"}}, "failed": {"a barrier's change between two metals on one substrate": "an error of 0.44 eV, against a bar of 0.40 and 0.38 for predicting no change", "work of separation": "an error in a change of 1.04 J/m², against a bar of 0.45 and 0.54 for predicting no change"}}, "known_limit": "Against measurements of liquid metals on crystals with a gap, this method's works of separation did worse than predicting no change. They are those of ideal, clean faces, and can be many times the measured ones, above all on diamond, SiC and nitrides. Our DFT code often warns that a k-mesh, which is shifted off Γ, lacks the crystal's symmetry. For 107 bulk crystals with that warning, the HSE06 gaps were within 0.1 eV of VASP's. Its effect on the slabs is untested.", "warnings": ["Only those faces of Bi₂Se₃O₁₀ that have small cells were tried, so it may have one of lower energy.", "Nothing tests how far the two crystals would react in time, or whether this interface could be grown. Other faces, endings or oxygen contents can give very different values."], "caution": "Some of these results are doubtful; see the notes after them.", "substrate": {"formula": "Bi2Se3O10", "space_group": "C2/c", "lattice_lengths_A": [15.754, 7.417, 8.029], "face": "(100)", "cells_in_the_ending": 1, "outer_planes_before_relaxing": "O, SeO at 1.2 Å, O at 1.6 Å, O at 2.7 Å (the cut goes through a plane of Se₂O₄, and leaves it partly filled, with SeO₂)", "on_the_relaxed_bare_face": "each element's outermost atom lies at a depth of 0.0 Å for O, 0.7 Å for Se and 3.1 Å for Bi", "hse06_gap_eV": 4.45, "r2scan_rvv10_gap_without_spin_orbit_coupling_eV": 3.95, "spin_orbit_coupling_included": true, "bare_ionisation_energy_eV": 9.11, "bare_electron_affinity_eV": 4.66}, "film": {"formula": "Mo3Ga", "space_group": "Pm-3n", "lattice_lengths_A": [4.935, 4.935, 4.935], "face": "(100)", "cells_in_the_ending": 1, "outer_planes_before_relaxing": "Mo, Mo₂Ga at 1.2 Å, Mo at 2.5 Å", "on_the_relaxed_bare_face": "each element's outermost atom lies at a depth of 0.0 Å for Mo and 0.9 Å for Ga", "note": "The lattice lengths are the unstrained crystal's, and the bare levels the strained film's.", "bare_work_function_eV": 4.17}, "fit": "5 cells of Mo₃Ga(100) on 2 of Bi₂Se₃O₁₀(100), with [012] along [011], in 119.1 Å² and 280 atoms; the film is strained by +2.9% and −5.0% in the plane and +0.6% along its normal", "values": {"electron_barrier_eV": 1.37, "hole_barrier_eV": 3.08, "work_of_separation_J_per_m2": 2.74, "shortest_distance_across_A": 1.82, "interface_dipole_eV": -1.85}, "standard_errors": {}, "definitions": {"electron_barrier_eV": "The substrate's conduction edge less the Fermi level.", "hole_barrier_eV": "The Fermi level less the substrate's valence edge.", "work_of_separation_J_per_m2": "The energy to part the interface into two relaxed slabs, with the film still strained.", "shortest_distance_across_A": "The shortest distance between an atom of the substrate and one of the film.", "interface_dipole_eV": "How far joining raises the film's levels against the substrate's, from where a common vacuum level puts them."}, "search": ["the learned potential PET-MAD, with D3's dispersion, relaxed 32 placings of 2 pairs of endings, and has a work of separation of 1.95 J/m² for this one", "Bi₂Se₃O₁₀ ends, before relaxing and in one cell of its face, in O, SeO at 1.2 Å, O at 1.6 Å, O at 2.7 Å (the cut goes through a plane of Se₂O₄, and leaves it partly filled, with SeO₂)", "Mo₃Ga ends, before relaxing and in one cell of its face, in Mo, Mo₂Ga at 1.2 Å, Mo at 2.5 Å"], "other_endings": ["in the same DFT with Mo₃Ga ending in Mo₂Ga, Mo at 1.2 Å, Mo₂Ga at 2.5 Å, which ranks 1.28 J/m² behind: electron barrier 1.12 eV, hole barrier 3.33 eV, dipole −1.04 eV and work of separation 1.65 J/m², with a bare work function of 4.74 eV for Mo₃Ga and Mo–O nearest across (its joined cell's furthest atom, of O, moved 4.19 Å; less sure, for a rearranged joined cell, a rearranged bare slab and the start of a reaction or of mixing)"], "bonding": "shortest distance across 1.82 Å (Mo–O, the film's atom first); contacts within 1.17 times their covalent radii and 0.7 Å of both atoms' shortest: Mo–O 10.1 per nm² at 1.82–2.17 Å, Mo–Se 1.7 per nm² at 2.55–2.60 Å", "structure": {"cell_A": [[7.417, 8.029, 0.0], [-7.417, 8.029, 0.0], [0.0, 0.0, 50.4]], "symbols": "O O Se O O Se Se O O Bi Bi O O O O O O O O Bi Bi O O Se Se O O O O Se Se O O O O Se Se O O Bi Bi O O O O O O O O Bi Bi O O Se Se O O O O Se Se O O O O Se Se O O Bi Bi O O O O O O O O Bi Bi O O Se Se O O Se O O O O Se O O Se Se O O Bi Bi O O O O O O O O Bi Bi O O Se Se O O O O Se Se O O O O Se Se O O Bi Bi O O O O O O O O Bi Bi O O Se Se O O O O Se Se O O O O Se Se O O Bi Bi O O O O O O O O Bi Bi O O Se Se O O Se O O Mo Mo Ga Mo Mo Mo Ga Mo Mo Mo Ga Mo Mo Mo Ga Mo Mo Mo Ga Mo Mo Mo Ga Mo Mo Mo Ga Mo Mo Mo Ga Mo Mo Mo Ga Mo Mo Mo Ga Mo Mo Mo Ga Mo Mo Mo Ga Mo Mo Mo Ga Mo Mo Mo Ga Mo Mo Mo Ga Mo Mo Mo Ga Mo Mo Mo Ga Mo Mo Mo Ga Mo Mo Mo Ga Mo Mo Mo Ga Mo Mo Mo Ga Mo Mo Mo Ga Mo Mo Mo Ga Mo Mo Mo Ga Mo Mo Mo Ga Mo", "substrate_atoms": 180, "positions_from_the_learned_potential_A": [[2.73, 4.58, 7.62], [4.83, 6.29, 8.14], [4.05, 4.92, 8.48], [-2.36, 11.62, 8.69], [3.58, 4.99, 10.16], [0.42, 3.93, 10.03], [6.62, 7.86, 10.07], [0.79, 5.57, 10.29], [-1.36, 9.43, 9.91], [2.53, 6.81, 10.97], [-2.77, 10.93, 10.87], [1.56, 3.02, 10.91], [5.45, 7.11, 11.08], [0.48, 8.06, 11.28], [-0.86, 11.91, 11.25], [-4.54, 8.81, 12.54], [-2.9, 12.78, 12.72], [2.05, 5.73, 12.76], [-2.02, 9.66, 12.79], [0.95, 1.98, 12.86], [-1.13, 14.13, 12.93], [2.7, 3.25, 13.54], [4.59, 7.27, 13.73], [3.15, 4.85, 13.78], [-3.21, 8.94, 13.73], [0.09, 3.87, 14.2], [-0.09, 15.91, 14.2], [-5.69, 9.34, 15.31], [-1.73, 13.36, 15.31], [0.84, 7.97, 15.57], [-0.84, 11.99, 15.57], [-1.73, 10.62, 15.83], [1.73, 6.6, 15.83], [-0.09, 8.06, 16.94], [0.09, 4.04, 16.94], [4.26, 6.97, 17.36], [-4.26, 10.99, 17.36], [-2.77, 8.63, 17.42], [2.77, 4.62, 17.42], [-1.08, 9.87, 18.22], [1.08, 5.86, 18.22], [5.46, 6.21, 18.32], [1.96, 2.2, 18.32], [-2.98, 11.06, 18.57], [2.98, 7.05, 18.57], [-0.73, 11.94, 19.83], [0.73, 7.92, 19.83], [-1.75, 8.76, 20.09], [1.75, 4.74, 20.09], [-2.63, 13.13, 20.18], [-4.79, 9.11, 20.18], [-0.94, 14.37, 20.99], [0.94, 2.32, 20.99], [6.86, 8.0, 21.05], [0.55, 3.98, 21.05], [3.8, 6.91, 21.46], [-3.8, 10.93, 21.46], [-1.98, 12.38, 22.58], [-5.43, 8.37, 22.58], [-2.87, 11.01, 22.84], [2.87, 7.0, 22.84], [1.98, 5.63, 23.1], [-1.98, 9.64, 23.1], [-3.8, 11.1, 24.21], [3.8, 7.08, 24.21], [0.58, 2.02, 24.52], [-0.52, 14.01, 24.66], [0.96, 3.67, 24.69], [6.55, 7.65, 24.84], [2.63, 4.91, 25.44], [-2.49, 8.84, 25.33], [-5.64, 9.27, 25.46], [-1.72, 13.2, 25.54], [0.68, 6.06, 25.85], [-0.52, 9.82, 25.75], [2.48, 6.88, 27.73], [-2.96, 11.52, 27.21], [1.89, 3.75, 27.3], [4.99, 7.39, 27.31], [-6.04, 8.09, 27.26], [-1.36, 12.85, 27.8], [-4.38, 9.47, 27.95], [4.45, 5.73, 29.22], [-4.31, 11.13, 28.31], [3.88, 7.29, 28.63], [-0.45, 1.23, 28.31], [-1.68, 11.74, 29.88], [-0.31, 10.64, 29.88], [-1.0, 9.06, 29.8], [-6.23, 7.85, 29.84], [2.73, 12.61, 7.62], [-2.59, 6.29, 8.14], [-3.37, 4.92, 8.48], [-2.36, 3.59, 8.69], [-3.83, 4.99, 10.16], [0.42, 11.96, 10.03], [-0.8, 7.86, 10.07], [0.79, 13.6, 10.29], [6.05, 9.43, 9.91], [-4.88, 6.81, 10.97], [4.64, 10.93, 10.87], [1.56, 11.05, 10.91], [-1.97, 7.11, 11.08], [-6.94, 8.06, 11.28], [-0.86, 3.88, 11.25], [2.88, 8.81, 12.54], [-2.9, 4.75, 12.72], [2.05, 13.76, 12.76], [5.4, 9.66, 12.79], [0.95, 10.01, 12.86], [-1.13, 6.1, 12.93], [2.7, 11.28, 13.54], [-2.83, 7.27, 13.73], [-4.26, 4.85, 13.78], [4.2, 8.94, 13.73], [0.09, 11.9, 14.2], [-0.09, 7.89, 14.2], [1.73, 9.34, 15.31], [-1.73, 5.33, 15.31], [-6.58, 7.97, 15.57], [-0.84, 3.96, 15.57], [-1.73, 2.59, 15.83], [-5.69, 6.6, 15.83], [7.33, 8.06, 16.94], [0.09, 12.07, 16.94], [-3.15, 6.97, 17.36], [3.15, 10.99, 17.36], [4.65, 8.63, 17.42], [2.77, 12.65, 17.42], [-1.08, 1.84, 18.22], [1.08, 13.89, 18.22], [-1.96, 6.21, 18.32], [1.96, 10.23, 18.32], [4.43, 11.06, 18.57], [-4.43, 7.05, 18.57], [-0.73, 3.91, 19.83], [-6.69, 7.92, 19.83], [5.66, 8.76, 20.09], [1.75, 12.77, 20.09], [-2.63, 5.1, 20.18], [2.63, 9.11, 20.18], [-0.94, 6.34, 20.99], [0.94, 10.35, 20.99], [-0.55, 8.0, 21.05], [0.55, 12.01, 21.05], [-3.62, 6.91, 21.46], [3.62, 10.93, 21.46], [-1.98, 4.35, 22.58], [1.98, 8.37, 22.58], [4.54, 11.01, 22.84], [-4.54, 7.0, 22.84], [1.98, 13.66, 23.1], [5.43, 9.64, 23.1], [3.62, 11.1, 24.21], [-3.62, 7.08, 24.21], [0.72, 10.03, 24.52], [-0.51, 5.89, 24.55], [0.99, 11.66, 24.83], [-0.96, 7.51, 24.47], [2.74, 12.95, 25.4], [4.8, 8.83, 25.43], [1.89, 9.21, 25.53], [-1.71, 5.09, 25.54], [0.79, 14.08, 25.88], [-0.71, 2.11, 25.72], [-4.08, 6.86, 27.13], [4.62, 10.91, 27.21], [2.3, 12.18, 27.54], [-1.66, 7.78, 27.24], [0.81, 8.61, 27.35], [-0.87, 3.98, 27.21], [2.63, 9.64, 28.32], [-2.19, 5.43, 28.4], [3.34, 11.19, 28.4], [-2.78, 7.01, 28.29], [-0.07, 10.8, 28.18], [0.92, 2.62, 29.9], [-0.01, 1.14, 29.95], [-2.1, 2.69, 31.22], [1.75, 9.23, 31.26], [0.17, 12.82, 42.44], [0.97, 10.37, 42.44], [-1.66, 10.79, 42.78], [-2.4, 13.2, 41.56], [-0.55, 11.19, 40.21], [-2.76, 10.41, 40.2], [-0.17, 14.01, 40.12], [-2.39, 13.21, 38.96], [0.19, 12.81, 37.73], [0.96, 10.39, 37.73], [-1.65, 10.8, 37.73], [-2.4, 13.22, 36.51], [-0.54, 11.19, 35.27], [-2.76, 10.38, 35.27], [-0.18, 14.0, 35.3], [-2.37, 13.21, 33.92], [0.17, 12.8, 32.86], [0.98, 10.46, 32.84], [-1.65, 10.74, 32.77], [-2.57, 12.96, 31.5], [-4.28, 11.22, 42.44], [-3.48, 8.77, 42.44], [-6.11, 9.19, 42.78], [0.57, 3.57, 41.56], [-5.0, 9.58, 40.21], [0.21, 0.77, 40.2], [2.8, 4.38, 40.12], [0.57, 3.57, 38.96], [-4.26, 11.21, 37.73], [-3.49, 8.78, 37.73], [-6.1, 9.19, 37.73], [0.57, 3.57, 36.52], [-5.0, 9.6, 35.29], [0.2, 0.76, 35.28], [2.81, 4.37, 35.27], [0.53, 3.6, 34.0], [-4.24, 11.24, 32.83], [-3.49, 8.75, 32.87], [-6.08, 9.24, 32.8], [0.97, 3.69, 31.63], [1.65, 8.01, 42.44], [2.45, 5.56, 42.44], [-0.17, 5.98, 42.78], [-0.91, 8.39, 41.56], [0.93, 6.37, 40.21], [-1.28, 5.59, 40.2], [1.31, 9.19, 40.12], [-0.91, 8.39, 38.96], [1.67, 7.99, 37.73], [2.44, 5.57, 37.73], [-0.17, 5.98, 37.73], [-0.9, 8.39, 36.52], [0.94, 6.36, 35.28], [-1.28, 5.59, 35.27], [1.32, 9.2, 35.27], [-0.88, 8.36, 34.0], [1.66, 7.95, 32.84], [2.42, 5.59, 32.86], [-0.18, 5.96, 32.73], [-1.31, 8.19, 31.65], [-2.8, 6.4, 42.44], [-2.0, 3.95, 42.44], [2.79, 12.4, 42.78], [-5.36, 6.78, 41.56], [-3.52, 4.76, 40.21], [1.69, 12.01, 40.2], [-3.14, 7.59, 40.12], [-5.36, 6.78, 38.96], [-2.78, 6.39, 37.73], [-2.01, 3.97, 37.73], [2.8, 12.4, 37.73], [-5.36, 6.78, 36.52], [-3.5, 4.75, 35.24], [1.69, 12.01, 35.23], [-3.13, 7.59, 35.29], [-5.38, 6.79, 34.0], [-2.79, 6.37, 32.86], [-2.0, 3.98, 32.83], [2.78, 12.48, 32.71], [-5.51, 6.87, 31.59], [-1.32, 1.58, 42.44], [-0.51, 15.19, 42.44], [4.28, 7.58, 42.78], [3.54, 9.99, 41.56], [5.38, 7.98, 40.21], [3.17, 7.2, 40.2], [-1.65, 2.77, 40.12], [3.54, 9.99, 38.96], [-1.3, 1.57, 37.73], [-0.53, 15.21, 37.73], [4.28, 7.59, 37.73], [3.54, 9.99, 36.53], [5.37, 7.99, 35.23], [3.17, 7.2, 35.23], [-1.65, 2.75, 35.27], [3.54, 10.01, 33.99], [-1.32, 1.48, 32.81], [-0.48, 15.22, 32.9], [4.3, 7.48, 32.55], [3.55, 9.97, 31.64]], "relaxed_positions_A": [[2.73, 4.58, 7.62], [4.83, 6.29, 8.14], [4.05, 4.92, 8.48], [-2.36, 11.62, 8.69], [3.58, 4.99, 10.16], [0.42, 3.93, 10.03], [6.62, 7.86, 10.07], [0.79, 5.57, 10.29], [-1.36, 9.43, 9.91], [2.53, 6.81, 10.97], [-2.77, 10.93, 10.87], [1.56, 3.02, 10.91], [5.45, 7.11, 11.08], [0.48, 8.06, 11.28], [-0.86, 11.91, 11.25], [-4.54, 8.81, 12.54], [-2.9, 12.78, 12.72], [2.05, 5.73, 12.76], [-2.02, 9.66, 12.79], [0.95, 1.98, 12.86], [-1.13, 14.13, 12.93], [2.7, 3.25, 13.54], [4.59, 7.27, 13.73], [3.15, 4.85, 13.78], [-3.21, 8.94, 13.73], [0.09, 3.87, 14.2], [-0.09, 15.91, 14.2], [-5.69, 9.34, 15.31], [-1.73, 13.36, 15.31], [0.84, 7.97, 15.57], [-0.84, 11.99, 15.57], [-1.73, 10.62, 15.83], [1.73, 6.6, 15.83], [-0.09, 8.06, 16.94], [0.09, 4.04, 16.94], [4.26, 6.97, 17.36], [-4.26, 10.99, 17.36], [-2.77, 8.63, 17.42], [2.77, 4.62, 17.42], [-1.08, 9.87, 18.22], [1.08, 5.86, 18.22], [5.46, 6.21, 18.32], [1.96, 2.2, 18.32], [-2.98, 11.06, 18.57], [2.98, 7.05, 18.57], [-0.73, 11.94, 19.83], [0.73, 7.92, 19.83], [-1.75, 8.76, 20.09], [1.75, 4.74, 20.09], [-2.63, 13.13, 20.18], [-4.79, 9.11, 20.18], [-0.94, 14.37, 20.99], [0.94, 2.32, 20.99], [6.86, 8.0, 21.05], [0.55, 3.98, 21.05], [3.8, 6.91, 21.46], [-3.8, 10.93, 21.46], [-1.98, 12.38, 22.58], [-5.43, 8.37, 22.58], [-2.87, 11.01, 22.84], [2.87, 7.0, 22.84], [1.98, 5.63, 23.1], [-1.98, 9.64, 23.1], [-3.8, 11.1, 24.21], [3.8, 7.08, 24.21], [0.43, 1.99, 24.48], [-0.82, 14.05, 24.87], [1.01, 3.57, 24.47], [6.39, 7.67, 25.38], [2.63, 4.79, 25.59], [-2.54, 8.87, 25.38], [-5.85, 9.17, 25.46], [-1.91, 13.18, 25.76], [0.64, 5.89, 25.93], [-0.59, 9.86, 25.97], [3.09, 5.64, 27.93], [-3.15, 11.18, 27.27], [1.73, 3.42, 27.13], [4.38, 7.86, 27.45], [-6.26, 7.92, 27.18], [-1.49, 12.37, 28.28], [-4.6, 9.19, 28.0], [4.73, 6.75, 29.75], [-4.53, 10.87, 28.27], [3.42, 7.12, 28.64], [-0.49, 1.28, 27.98], [-2.66, 12.12, 30.09], [0.82, 12.8, 30.36], [-0.95, 7.96, 29.78], [-6.65, 7.99, 29.79], [2.73, 12.61, 7.62], [-2.59, 6.29, 8.14], [-3.37, 4.92, 8.48], [-2.36, 3.59, 8.69], [-3.83, 4.99, 10.16], [0.42, 11.96, 10.03], [-0.8, 7.86, 10.07], [0.79, 13.6, 10.29], [6.05, 9.43, 9.91], [-4.88, 6.81, 10.97], [4.64, 10.93, 10.87], [1.56, 11.05, 10.91], [-1.97, 7.11, 11.08], [-6.94, 8.06, 11.28], [-0.86, 3.88, 11.25], [2.88, 8.81, 12.54], [-2.9, 4.75, 12.72], [2.05, 13.76, 12.76], [5.4, 9.66, 12.79], [0.95, 10.01, 12.86], [-1.13, 6.1, 12.93], [2.7, 11.28, 13.54], [-2.83, 7.27, 13.73], [-4.26, 4.85, 13.78], [4.2, 8.94, 13.73], [0.09, 11.9, 14.2], [-0.09, 7.89, 14.2], [1.73, 9.34, 15.31], [-1.73, 5.33, 15.31], [-6.58, 7.97, 15.57], [-0.84, 3.96, 15.57], [-1.73, 2.59, 15.83], [-5.69, 6.6, 15.83], [7.33, 8.06, 16.94], [0.09, 12.07, 16.94], [-3.15, 6.97, 17.36], [3.15, 10.99, 17.36], [4.65, 8.63, 17.42], [2.77, 12.65, 17.42], [-1.08, 1.84, 18.22], [1.08, 13.89, 18.22], [-1.96, 6.21, 18.32], [1.96, 10.23, 18.32], [4.43, 11.06, 18.57], [-4.43, 7.05, 18.57], [-0.73, 3.91, 19.83], [-6.69, 7.92, 19.83], [5.66, 8.76, 20.09], [1.75, 12.77, 20.09], [-2.63, 5.1, 20.18], [2.63, 9.11, 20.18], [-0.94, 6.34, 20.99], [0.94, 10.35, 20.99], [-0.55, 8.0, 21.05], [0.55, 12.01, 21.05], [-3.62, 6.91, 21.46], [3.62, 10.93, 21.46], [-1.98, 4.35, 22.58], [1.98, 8.37, 22.58], [4.54, 11.01, 22.84], [-4.54, 7.0, 22.84], [1.98, 13.66, 23.1], [5.43, 9.64, 23.1], [3.62, 11.1, 24.21], [-3.62, 7.08, 24.21], [0.72, 9.81, 24.73], [-0.53, 5.9, 24.62], [0.94, 11.49, 24.62], [-0.96, 7.54, 24.6], [2.5, 12.78, 25.42], [4.55, 8.97, 25.57], [1.93, 9.2, 25.71], [-1.77, 5.14, 25.54], [0.64, 13.91, 25.86], [-0.89, 2.31, 25.59], [-4.12, 6.57, 27.25], [4.5, 11.08, 27.24], [1.98, 11.66, 27.38], [-1.85, 7.9, 27.31], [0.11, 8.88, 28.04], [-0.88, 3.97, 27.19], [3.05, 10.17, 29.31], [-1.98, 5.54, 28.49], [3.31, 11.6, 28.44], [-2.89, 6.95, 28.4], [-0.75, 10.52, 28.82], [0.38, 2.69, 29.86], [-0.48, 1.17, 29.69], [-2.27, 2.87, 31.14], [1.41, 9.43, 31.17], [-0.04, 13.04, 42.36], [0.76, 10.59, 42.37], [-1.86, 11.01, 42.71], [-2.6, 13.42, 41.49], [-0.76, 11.41, 40.13], [-2.97, 10.63, 40.13], [-0.38, 14.23, 40.05], [-2.6, 13.43, 38.88], [-0.02, 13.03, 37.66], [0.75, 10.61, 37.66], [-1.86, 11.02, 37.66], [-2.61, 13.42, 36.4], [-0.76, 11.42, 35.15], [-2.97, 10.6, 35.16], [-0.39, 14.23, 35.21], [-2.6, 13.4, 33.9], [-0.09, 13.11, 32.73], [0.74, 10.7, 32.65], [-1.88, 10.99, 32.58], [-2.72, 13.48, 31.37], [-4.49, 11.44, 42.36], [-3.69, 8.99, 42.37], [-6.31, 9.41, 42.71], [0.36, 3.79, 41.49], [-5.21, 9.8, 40.13], [0.0, 0.99, 40.13], [2.59, 4.6, 40.05], [0.37, 3.79, 38.88], [-4.47, 11.43, 37.66], [-3.7, 9.0, 37.66], [-6.31, 9.41, 37.66], [0.36, 3.78, 36.43], [-5.21, 9.83, 35.17], [-0.01, 0.98, 35.2], [2.59, 4.59, 35.19], [0.35, 3.8, 33.94], [-4.51, 11.42, 32.73], [-3.67, 9.02, 32.76], [-6.29, 9.41, 32.66], [0.51, 3.78, 31.54], [1.44, 8.23, 42.36], [2.25, 5.78, 42.37], [-0.38, 6.2, 42.71], [-1.12, 8.61, 41.49], [0.73, 6.59, 40.13], [-1.48, 5.81, 40.13], [1.11, 9.41, 40.05], [-1.12, 8.61, 38.88], [1.46, 8.21, 37.66], [2.23, 5.79, 37.66], [-0.38, 6.2, 37.66], [-1.12, 8.61, 36.4], [0.73, 6.59, 35.17], [-1.48, 5.8, 35.16], [1.11, 9.43, 35.16], [-1.09, 8.61, 33.96], [1.47, 8.18, 32.75], [2.26, 5.8, 32.76], [-0.36, 6.17, 32.53], [-1.25, 8.53, 31.48], [-3.01, 6.62, 42.36], [-2.2, 4.17, 42.37], [2.59, 12.62, 42.71], [-5.57, 7.0, 41.49], [-3.72, 4.98, 40.13], [1.48, 12.23, 40.13], [-3.34, 7.81, 40.05], [-5.57, 7.0, 38.88], [-2.99, 6.61, 37.66], [-2.22, 4.19, 37.66], [2.59, 12.62, 37.66], [-5.57, 7.0, 36.42], [-3.72, 5.0, 35.15], [1.47, 12.23, 35.15], [-3.35, 7.81, 35.19], [-5.59, 6.97, 33.92], [-2.99, 6.63, 32.75], [-2.25, 4.26, 32.68], [2.59, 12.66, 32.6], [-5.83, 6.99, 31.48], [-1.52, 1.8, 42.36], [-0.72, 15.41, 42.37], [4.07, 7.8, 42.71], [3.33, 10.21, 41.49], [5.18, 8.2, 40.13], [2.97, 7.42, 40.13], [-1.86, 2.99, 40.05], [3.33, 10.21, 38.88], [-1.5, 1.79, 37.66], [-0.73, 15.43, 37.66], [4.07, 7.81, 37.66], [3.33, 10.22, 36.43], [5.17, 8.24, 35.18], [2.96, 7.41, 35.17], [-1.88, 3.01, 35.17], [3.31, 10.22, 33.93], [-1.53, 1.76, 32.76], [-0.76, 15.51, 32.82], [4.06, 7.83, 32.64], [3.29, 10.2, 31.47]], "largest_force_eV_per_A": 0.072}, "notes_on_the_results": {"warnings": ["Bi₂Se₃O₁₀'s bare levels, and so the dipole, are those of its partly filled plane, and may be far from a real surface's. So may the line-up, where the crystals hardly bond.", "The joined cell has rearranged, moving an atom of Se in Bi₂Se₃O₁₀ by 3.2 Å, and another search could end elsewhere.", "The crystals have begun to react or mix, and the values include that. These atoms have lost at least half of their shortest bonds to their own crystal, and are bonded to the other: 4 O of Bi₂Se₃O₁₀ (from Se to Mo) and 1 Se of Bi₂Se₃O₁₀ (from O to Mo).", "Alone, the slab of Bi₂Se₃O₁₀ has rearranged, moving an atom of O by 1.4 Å. Its bare levels are that slab's, and the work is measured against it.", "The comparison with measurements had no search of the whole zone, and took every spin–orbit shift from r²SCAN, so it doesn't test how the edges of Bi₂Se₃O₁₀ are found here."]}, "run_times": ["structure search with the learned potential PET-MAD and D3 (280 atoms): 1,426 s on 16 vCPUs (AMD EPYC).", "r²SCAN+rVV10 potentials and edges of a bulk crystal in our DFT code (30 atoms): 12 s on 16 vCPUs (AMD EPYC).", "HSE06 band edges of a bulk crystal in our DFT code (30 atoms): 10 s on 60 vCPUs (AMD EPYC).", "r²SCAN+rVV10 relaxation of a slab in our DFT code, 6 runs (100 to 280 atoms): 365 to 4,137 s each on 16 vCPUs (AMD EPYC, Intel Xeon).", "r²SCAN+rVV10 single point of a slab in our DFT code, 5 runs (100 to 280 atoms): 54 to 730 s each on 16 vCPUs (AMD EPYC, Intel Xeon).", "HSE06 band edges of Bi₂Se₃O₁₀, at listed points and over the zone, in our DFT code (30 atoms): 31 s on 16 vCPUs (Intel Xeon).", "HSE06 band edges of Bi₂Se₃O₁₀ over the zone, without and with spin–orbit coupling, each started from r²SCAN, in our DFT code (30 atoms): 659 s on 16 vCPUs (Intel Xeon)."]}